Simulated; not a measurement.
{"material": "I4₁md NbP(101) on Ibam SiSe₂(010)", "family": "metals on semiconductors and insulators", "design": {"substrate": "SiSe2", "film": "NbP", "fit": 1}, "method": "One abrupt interface between two stoichiometric slabs in vacuum, at 0 K, with the film strained to the substrate. Indices are on the axes of each space group's standard setting. Each crystal was relaxed beforehand in r²SCAN+rVV10 in VASP. The learned potential PET-MAD ranked its faces and endings, and with D3 chose the arrangement, and but for magnetic metals and some other magnets set the film's thinning and inner displacements and each slab's far face, which DFT holds as they are. r²SCAN+rVV10 in our DFT code (PAW, 480 eV, dipole correction) relaxed up to 6 Å on each side of the interface, and the same atoms of each slab alone, for up to three pairs of endings. The values are those of the pair with the highest work of separation less the cost of its two cuts, which is the potential's less what the bare slabs gain in DFT. Band edges are those of the unstrained bulk crystals in HSE06, plus any spin–orbit shift from r²SCAN in VASP, lined up by the atoms' potentials in each slab's middle, and followed to the interface along any field there.", "check_against_measurements": {"summary": "The barriers were compared with published measurements on 249 pairs, whatever face was measured and with a pair's two barriers related by its measured gap, and were 0.45 eV off for electrons and 0.53 for holes (root mean square), with the largest misses on wide gaps. Their differences between two substrates under one metal beat predicting none, though for electrons only narrowly without the gaps of over 5 eV, but those between two metals on one substrate didn't: they were 0.44 eV off against 0.38, though 70% of those measured at 0.2 eV or more had the right sign. The works were compared with those of 62 pairs, mostly from liquid drops on ceramics or glass and then raised by 28% (the median by which the solid metals' calculated surface energies exceed their liquids' measured surface tensions), and were 0.76 J/m² too high on average, most of all on nitrides, SiC and diamond, and their differences were worse than predicting none (1.04 against 0.54 J/m²). The dipole is unchecked. Where two metals' barriers were calculated to differ by 0.65 eV or more, the measured difference was typically a third of that, so a ranking of metals is the calculation's, and may not hold in real contacts. The 25 electron barriers that were calculated at 0.6 eV or less, with 1.5 eV or more for holes, were 0.5 eV too low on average. About a fifth of the library was added after this comparison: most of its magnets, ordered alloys and semimetals, every crystal of over 24 atoms, and those with Pr, Nd or a noble gas. Eleven electron barriers with those metals, seven of them Cr's, were then 0.77 eV off, or 0.43 without Cr on BN, which was 2.2 eV too low. Three more were stopped unfinished.", "properties": {"electron barrier": {"bar": "missed, with an error in a change of substrate of 0.63 eV, against a bar of 0.40 and 1.31 for predicting no change", "least_change_taken_as_resolved": "0.65 eV"}, "hole barrier": {"bar": "missed, with an error in a change of substrate of 0.80 eV, against a bar of 0.40 and 1.71 for predicting no change", "least_change_taken_as_resolved": "0.8 eV"}}, "failed": {"a barrier's change between two metals on one substrate": "an error of 0.44 eV, against a bar of 0.40 and 0.38 for predicting no change", "work of separation": "an error in a change of 1.04 J/m², against a bar of 0.45 and 0.54 for predicting no change"}}, "known_limit": "Against measurements of liquid metals on crystals with a gap, this method's works of separation did worse than predicting no change. They are those of ideal, clean faces, and can be many times the measured ones, above all on diamond, SiC and nitrides. Our DFT code often warns that a k-mesh, which is shifted off Γ, lacks the crystal's symmetry. For 107 bulk crystals with that warning, the HSE06 gaps were within 0.1 eV of VASP's. Its effect on the slabs is untested.", "warnings": ["Nothing tests how far the two crystals would react in time, or whether this interface could be grown. Other faces, endings or oxygen contents can give very different values."], "caution": "Some of these results are doubtful; see the notes after them.", "substrate": {"formula": "SiSe2", "space_group": "Ibam", "lattice_lengths_A": [6.008, 9.642, 5.851], "face": "(010)", "cells_in_the_ending": 1, "outer_planes_before_relaxing": "Se₂, Si₂ at 1.2 Å, Se₂ at 2.4 Å", "on_the_relaxed_bare_face": "each element's outermost atom lies at a depth of 0.0 Å for Se and 1.2 Å for Si", "hse06_gap_eV": 2.66, "r2scan_rvv10_gap_without_spin_orbit_coupling_eV": 2.04, "spin_orbit_coupling_included": true, "bare_ionisation_energy_eV": 6.22, "bare_electron_affinity_eV": 3.56}, "film": {"formula": "NbP", "space_group": "I4_1md", "lattice_lengths_A": [3.334, 3.334, 11.399], "face": "(101)", "cells_in_the_ending": 1, "outer_planes_before_relaxing": "P, Nb at 0.5 Å, Nb at 1.3 Å, P at 2.4 Å", "on_the_relaxed_bare_face": "each element's outermost atom lies at a depth of 0.0 Å for P and 0.5 Å for Nb", "note": "The lattice lengths are the unstrained crystal's, and the bare levels the strained film's.", "bare_work_function_eV": 4.51}, "fit": "7 cells of NbP(101) on 4 of SiSe₂(010), with [10-1] along [100], in 140.6 Å² and 208 atoms; the film is strained by +1.2% and +0.3% in the plane and −0.4% along its normal", "values": {"electron_barrier_eV": 1.14, "hole_barrier_eV": 1.51, "work_of_separation_J_per_m2": 1.03, "shortest_distance_across_A": 2.59, "interface_dipole_eV": -0.19}, "standard_errors": {}, "definitions": {"electron_barrier_eV": "The substrate's conduction edge less the Fermi level.", "hole_barrier_eV": "The Fermi level less the substrate's valence edge.", "work_of_separation_J_per_m2": "The energy to part the interface into two relaxed slabs, with the film still strained.", "shortest_distance_across_A": "The shortest distance between an atom of the substrate and one of the film.", "interface_dipole_eV": "How far joining raises the film's levels against the substrate's, from where a common vacuum level puts them."}, "search": ["the learned potential PET-MAD, with D3's dispersion, relaxed 32 placings of 2 pairs of endings, and has a work of separation of 0.91 J/m² for this one", "SiSe₂ ends, before relaxing and in one cell of its face, in Se₂, Si₂ at 1.2 Å, Se₂ at 2.4 Å", "NbP ends, before relaxing and in one cell of its face, in P, Nb at 0.5 Å, Nb at 1.3 Å, P at 2.4 Å"], "other_endings": ["in the same DFT with NbP ending in P, P at 0.8 Å, Nb at 1.3 Å, Nb at 2.1 Å, which ranks 0.92 J/m² behind: electron barrier 1.52 eV, hole barrier 1.14 eV, dipole +0.39 eV and work of separation 0.28 J/m², with a bare work function of 5.46 eV for NbP and P–Se nearest across (its joined cell's furthest atom, of Se, moved 0.13 Å)"], "bonding": "shortest distance across 2.59 Å (Nb–Se, the film's atom first); contacts within 1.17 times their covalent radii and 0.7 Å of both atoms' shortest: Nb–Se 11.4 per nm² at 2.59–2.73 Å, Nb–Si 1.4 per nm² at 2.68 Å", "structure": {"cell_A": [[0.0, 12.015, 0.0], [-11.702, -6.008, 0.0], [0.0, 0.0, 44.8]], "symbols": "Se Se Si Si Se Se Se Se Si Si Se Se Se Se Si Si Se Se Se Se Si Si Se Se Se Se Si Si Se Se Se Se Si Si Se Se Se Se Si Si Se Se Se Se Si Si Se Se Se Se Si Si Se Se Se Se Si Si Se Se Se Se Si Si Se Se Se Se Si Si Se Se Se Se Si Si Se Se Se Se Si Si Se Se Se Se Si Si Se Se Se Se Si Si Se Se P Nb Nb P P Nb Nb P P Nb Nb P P Nb Nb P P Nb Nb P P Nb Nb P P Nb Nb P P Nb Nb P P Nb Nb P P Nb Nb P P Nb Nb P P Nb Nb P P Nb Nb P P Nb Nb P P Nb Nb P P Nb Nb P P Nb Nb P P Nb Nb P P Nb Nb P P Nb Nb P P Nb Nb P P Nb Nb P P Nb Nb P P Nb Nb P P Nb Nb P P Nb Nb P P Nb Nb P P Nb Nb P", "substrate_atoms": 96, "positions_from_the_learned_potential_A": [[-5.85, 4.27, 7.07], [-2.93, 1.77, 7.06], [-1.46, 3.01, 8.29], [-4.39, 3.01, 8.29], [-5.85, 1.74, 9.49], [-2.93, 4.28, 9.5], [-2.93, 1.28, 11.96], [-5.85, 4.73, 11.96], [-4.39, 0.0, 13.15], [-1.46, 0.0, 13.15], [-2.93, 4.73, 14.35], [-5.85, 1.28, 14.35], [-5.85, 4.29, 16.78], [-2.93, 1.72, 16.78], [-1.46, 3.0, 17.97], [-4.39, 3.0, 17.97], [-5.85, 1.72, 19.17], [-2.93, 4.29, 19.17], [-2.92, 1.38, 22.48], [-5.89, 4.78, 21.9], [-4.41, -0.27, 23.11], [-1.44, -0.29, 23.1], [-2.93, 5.55, 24.27], [-6.17, -0.3, 24.79], [-5.85, -1.74, 7.07], [-2.93, 7.78, 7.06], [-1.46, 9.02, 8.29], [-4.39, 9.02, 8.29], [-5.85, 7.75, 9.49], [-2.93, 10.29, 9.5], [-2.93, 7.29, 11.96], [-5.85, -1.28, 11.96], [-4.39, 6.01, 13.15], [-1.46, 6.01, 13.15], [-2.93, -1.28, 14.35], [-5.85, 7.29, 14.35], [-5.85, -1.72, 16.78], [-2.93, 7.73, 16.78], [-1.46, 9.01, 17.97], [-4.39, 9.01, 17.97], [-5.85, 7.73, 19.17], [-2.93, 10.29, 19.17], [-2.92, 7.28, 21.19], [-5.49, -1.1, 21.33], [-4.42, 6.38, 22.66], [-1.43, 6.38, 22.67], [-2.93, 10.24, 24.12], [-5.9, 7.92, 23.56], [-0.0, 4.27, 7.07], [-8.78, -4.24, 7.06], [-7.31, -2.99, 8.29], [-10.24, -2.99, 8.29], [-0.0, 1.74, 9.49], [-8.78, -1.73, 9.5], [-8.78, 7.29, 11.96], [0.0, 4.73, 11.96], [-10.24, 6.01, 13.15], [-7.31, 6.01, 13.15], [-8.78, -1.28, 14.35], [0.0, 1.28, 14.35], [0.0, 4.29, 16.78], [-8.78, -4.29, 16.78], [-7.31, -3.0, 17.97], [-10.24, -3.0, 17.97], [0.0, 1.72, 19.17], [-8.78, -1.72, 19.17], [-9.17, 6.97, 21.72], [-11.66, -1.23, 21.9], [-10.01, 4.88, 22.51], [-7.35, 6.29, 22.8], [-9.54, -0.35, 24.95], [-11.39, 5.71, 24.78], [-0.0, 10.27, 7.07], [-8.78, 1.77, 7.06], [-7.31, 3.01, 8.29], [-10.24, 3.01, 8.29], [-0.0, 7.75, 9.49], [-8.78, 4.28, 9.5], [-8.78, 1.28, 11.96], [0.0, 10.73, 11.96], [-10.24, -0.0, 13.15], [-7.31, 0.0, 13.15], [-8.78, 4.73, 14.35], [0.0, 7.29, 14.35], [0.0, 10.29, 16.78], [-8.78, 1.72, 16.78], [-7.31, 3.0, 17.97], [-10.24, 3.0, 17.97], [0.0, 7.73, 19.17], [-8.78, 4.29, 19.17], [-8.38, 0.97, 21.73], [-0.35, 10.91, 21.32], [-10.2, 0.28, 22.8], [-7.54, -1.14, 22.51], [-8.01, 5.65, 24.95], [-11.65, 1.91, 23.56], [-7.96, -2.74, 37.74], [-6.27, 1.19, 36.53], [-6.27, -2.19, 35.9], [-7.94, -0.3, 35.41], [-7.94, -3.52, 34.51], [-6.27, 0.15, 33.5], [-6.27, -3.08, 32.68], [-7.94, -1.24, 32.18], [-7.94, 7.53, 31.37], [-6.27, -0.8, 30.31], [-6.28, 7.98, 29.5], [-7.93, -2.18, 28.97], [-6.29, 0.58, 28.2], [-6.24, -1.73, 27.1], [-7.89, 1.17, 26.34], [-7.94, -3.11, 25.89], [-11.3, -2.74, 37.74], [-9.61, 1.19, 36.53], [-9.62, -2.19, 35.9], [-11.29, -0.3, 35.41], [-11.29, -3.52, 34.51], [-9.61, 0.15, 33.5], [-9.61, -3.08, 32.68], [-11.29, -1.24, 32.18], [-11.29, -4.48, 31.37], [-9.61, -0.79, 30.3], [-9.61, -4.04, 29.51], [-11.28, -2.19, 29.01], [-9.59, 0.59, 28.17], [-9.64, -1.75, 27.16], [-11.25, 1.09, 26.36], [-11.34, -3.06, 25.84], [-9.63, 3.27, 37.74], [-7.94, 7.2, 36.53], [-7.94, 3.82, 35.9], [-9.61, 5.71, 35.41], [-9.62, 2.49, 34.51], [-7.94, 6.15, 33.5], [-7.94, 2.93, 32.68], [-9.61, 4.77, 32.18], [-9.61, 1.53, 31.37], [-7.95, 5.21, 30.31], [-7.95, 1.97, 29.51], [-9.63, 3.82, 28.97], [-7.97, 6.6, 28.17], [-7.91, 4.26, 27.16], [-9.66, -4.84, 26.34], [-9.62, 2.9, 25.89], [-2.94, 3.27, 37.74], [-1.25, 7.2, 36.53], [-1.26, 3.82, 35.9], [-2.93, 5.71, 35.41], [-2.93, 2.49, 34.51], [-1.25, 6.15, 33.5], [-1.25, 2.93, 32.68], [-2.93, 4.77, 32.18], [-2.93, 1.53, 31.37], [-1.25, 5.21, 30.33], [-1.25, 1.96, 29.51], [-2.93, 3.81, 29.03], [-1.22, 6.56, 28.2], [-1.28, 4.24, 27.19], [-2.93, 7.0, 26.47], [-2.93, 2.83, 25.91], [-1.27, 9.28, 37.74], [-11.28, -4.81, 36.53], [-11.29, 3.82, 35.9], [-1.26, -0.3, 35.41], [-1.26, 8.49, 34.51], [-11.28, 6.15, 33.5], [-11.28, 2.93, 32.68], [-1.26, 10.78, 32.18], [-1.26, 7.53, 31.37], [-11.28, 5.21, 30.31], [-11.28, 1.97, 29.5], [-1.26, 9.83, 28.99], [-11.26, -5.43, 28.19], [-11.32, 4.28, 27.1], [-1.23, 1.15, 26.48], [-1.31, 8.78, 26.03], [-6.28, 3.27, 37.74], [-4.6, 7.2, 36.53], [-4.6, 3.82, 35.9], [-6.27, 5.71, 35.41], [-6.27, 2.49, 34.51], [-4.6, 6.15, 33.5], [-4.6, 2.93, 32.68], [-6.27, 4.77, 32.18], [-6.27, 1.53, 31.37], [-4.6, 5.21, 30.33], [-4.6, 1.96, 29.51], [-6.27, 3.82, 29.01], [-4.64, 6.56, 28.2], [-4.58, 4.24, 27.19], [-6.31, 7.1, 26.36], [-6.22, 2.95, 25.84], [-4.61, 9.28, 37.74], [-2.93, 1.19, 36.53], [-2.93, 9.83, 35.9], [-4.6, -0.3, 35.41], [-4.6, 8.49, 34.51], [-2.93, 0.15, 33.5], [-2.93, 8.94, 32.68], [-4.6, -1.24, 32.18], [-4.6, 7.53, 31.37], [-2.93, -0.8, 30.32], [-2.93, 7.97, 29.51], [-4.6, -2.19, 28.99], [-2.93, 0.56, 28.2], [-2.93, 10.29, 27.14], [-4.62, 1.15, 26.48], [-4.55, 8.78, 26.03]], "relaxed_positions_A": [[-5.85, 4.27, 7.07], [-2.93, 1.77, 7.06], [-1.46, 3.01, 8.29], [-4.39, 3.01, 8.29], [-5.85, 1.74, 9.49], [-2.93, 4.28, 9.5], [-2.93, 1.28, 11.96], [-5.85, 4.73, 11.96], [-4.39, 0.0, 13.15], [-1.46, 0.0, 13.15], [-2.93, 4.73, 14.35], [-5.85, 1.28, 14.35], [-5.85, 4.29, 16.78], [-2.93, 1.72, 16.78], [-1.46, 3.0, 17.97], [-4.39, 3.0, 17.97], [-5.85, 1.72, 19.17], [-2.93, 4.29, 19.17], [-2.92, 2.27, 22.33], [-5.95, 4.77, 21.85], [-4.43, 1.02, 23.56], [-1.42, 1.02, 23.56], [-2.91, 5.58, 24.11], [-6.41, -0.61, 24.96], [-5.85, -1.74, 7.07], [-2.93, 7.78, 7.06], [-1.46, 9.02, 8.29], [-4.39, 9.02, 8.29], [-5.85, 7.75, 9.49], [-2.93, 10.29, 9.5], [-2.93, 7.29, 11.96], [-5.85, -1.28, 11.96], [-4.39, 6.01, 13.15], [-1.46, 6.01, 13.15], [-2.93, -1.28, 14.35], [-5.85, 7.29, 14.35], [-5.85, -1.72, 16.78], [-2.93, 7.73, 16.78], [-1.46, 9.01, 17.97], [-4.39, 9.01, 17.97], [-5.85, 7.73, 19.17], [-2.93, 10.29, 19.17], [-2.93, 7.21, 21.03], [-5.07, -0.4, 21.86], [-4.44, 6.38, 22.52], [-1.4, 6.39, 22.5], [-2.92, 11.32, 24.77], [-5.87, 8.02, 23.18], [-0.0, 4.27, 7.07], [-8.78, -4.24, 7.06], [-7.31, -2.99, 8.29], [-10.24, -2.99, 8.29], [-0.0, 1.74, 9.49], [-8.78, -1.73, 9.5], [-8.78, 7.29, 11.96], [0.0, 4.73, 11.96], [-10.24, 6.01, 13.15], [-7.31, 6.01, 13.15], [-8.78, -1.28, 14.35], [0.0, 1.28, 14.35], [0.0, 4.29, 16.78], [-8.78, -4.29, 16.78], [-7.31, -3.0, 17.97], [-10.24, -3.0, 17.97], [0.0, 1.72, 19.17], [-8.78, -1.72, 19.17], [-9.28, 7.02, 21.98], [-11.6, -1.23, 21.85], [-10.35, 4.93, 22.6], [-7.35, 6.32, 22.82], [-9.68, -0.52, 24.94], [-11.15, 5.4, 24.96], [-0.0, 10.27, 7.07], [-8.78, 1.77, 7.06], [-7.31, 3.01, 8.29], [-10.24, 3.01, 8.29], [-0.0, 7.75, 9.49], [-8.78, 4.28, 9.5], [-8.78, 1.28, 11.96], [0.0, 10.73, 11.96], [-10.24, 0.0, 13.15], [-7.31, 0.0, 13.15], [-8.78, 4.73, 14.35], [0.0, 7.29, 14.35], [0.0, 10.29, 16.78], [-8.78, 1.72, 16.78], [-7.31, 3.0, 17.97], [-10.24, 3.0, 17.97], [0.0, 7.73, 19.17], [-8.78, 4.29, 19.17], [-8.26, 1.01, 21.98], [-0.78, 11.62, 21.86], [-10.2, 0.33, 22.81], [-7.2, -1.08, 22.6], [-7.88, 5.49, 24.94], [-11.68, 2.04, 23.14], [-7.95, -2.92, 37.77], [-6.27, 1.02, 36.56], [-6.27, -2.37, 35.93], [-7.94, -0.48, 35.44], [-7.94, -3.7, 34.54], [-6.27, -0.03, 33.53], [-6.27, -3.26, 32.71], [-7.94, -1.42, 32.21], [-7.94, 7.36, 31.4], [-6.27, -0.97, 30.33], [-6.27, 7.79, 29.53], [-7.94, -2.37, 29.04], [-6.25, 0.42, 28.19], [-6.27, -1.93, 27.18], [-7.94, 0.95, 26.36], [-7.97, -3.28, 25.94], [-11.29, -2.92, 37.77], [-9.61, 1.02, 36.56], [-9.61, -2.37, 35.93], [-11.28, -0.48, 35.44], [-11.28, -3.7, 34.54], [-9.61, -0.03, 33.53], [-9.61, -3.26, 32.71], [-11.28, -1.42, 32.21], [-11.28, -4.66, 31.4], [-9.61, -0.97, 30.34], [-9.62, -4.21, 29.53], [-11.29, -2.37, 29.05], [-9.58, 0.4, 28.22], [-9.65, -1.94, 27.21], [-11.24, 0.96, 26.45], [-11.32, -3.26, 25.87], [-9.62, 3.09, 37.77], [-7.94, 7.02, 36.56], [-7.94, 3.64, 35.93], [-9.61, 5.53, 35.44], [-9.61, 2.31, 34.54], [-7.94, 5.97, 33.53], [-7.94, 2.75, 32.71], [-9.61, 4.59, 32.21], [-9.61, 1.35, 31.4], [-7.94, 5.04, 30.34], [-7.93, 1.8, 29.53], [-9.6, 3.64, 29.04], [-7.96, 6.41, 28.21], [-7.9, 4.07, 27.21], [-9.61, -5.06, 26.36], [-9.58, 2.72, 25.94], [-2.94, 3.09, 37.77], [-1.25, 7.02, 36.56], [-1.25, 3.64, 35.93], [-2.92, 5.53, 35.44], [-2.93, 2.31, 34.54], [-1.25, 5.97, 33.53], [-1.25, 2.75, 32.71], [-2.92, 4.59, 32.21], [-2.92, 1.35, 31.4], [-1.26, 5.04, 30.34], [-1.26, 1.8, 29.53], [-2.92, 3.63, 29.05], [-1.25, 6.37, 28.19], [-1.27, 4.03, 27.19], [-2.92, 6.92, 26.4], [-2.92, 2.72, 25.89], [-1.26, 9.1, 37.77], [-11.28, -4.99, 36.56], [-11.28, 3.64, 35.93], [-1.25, -0.48, 35.44], [-1.25, 8.31, 34.54], [-11.28, 5.97, 33.53], [-11.28, 2.75, 32.71], [-1.25, 10.6, 32.21], [-1.25, 7.36, 31.4], [-11.28, 5.04, 30.33], [-11.28, 1.78, 29.53], [-1.26, 9.64, 29.05], [-11.3, -5.59, 28.18], [-11.28, 4.08, 27.18], [-1.24, 0.85, 26.22], [-1.28, 8.66, 26.03], [-6.28, 3.09, 37.77], [-4.59, 7.02, 36.56], [-4.6, 3.64, 35.93], [-6.27, 5.53, 35.44], [-6.27, 2.31, 34.54], [-4.59, 5.97, 33.53], [-4.59, 2.75, 32.71], [-6.27, 4.59, 32.21], [-6.27, 1.35, 31.4], [-4.59, 5.04, 30.34], [-4.59, 1.8, 29.53], [-6.26, 3.64, 29.05], [-4.6, 6.38, 28.19], [-4.58, 4.03, 27.19], [-6.31, 6.97, 26.44], [-6.22, 2.75, 25.88], [-4.61, 9.1, 37.77], [-2.92, 1.02, 36.56], [-2.92, 9.65, 35.93], [-4.59, -0.48, 35.44], [-4.6, 8.31, 34.54], [-2.92, -0.03, 33.53], [-2.92, 8.76, 32.71], [-4.6, -1.42, 32.21], [-4.6, 7.36, 31.4], [-2.92, -0.96, 30.32], [-2.92, 7.78, 29.54], [-4.59, -2.38, 29.04], [-2.93, 0.44, 28.15], [-2.92, 10.11, 27.22], [-4.61, 0.85, 26.22], [-4.56, 8.66, 26.03]], "largest_force_eV_per_A": 0.064}, "notes_on_the_results": {"warnings": ["The joined cell has rearranged, moving an atom of Se in SiSe₂ by 2.2 Å, and another search could end elsewhere.", "The crystals have begun to react or mix, and the values include that. These atoms have lost at least half of their shortest bonds to their own crystal, and are bonded to the other: 2 Se of SiSe₂ (from Si to Nb)."]}, "run_times": ["structure search with the learned potential PET-MAD and D3 (208 atoms): 613 s on 16 vCPUs (AMD EPYC).", "r²SCAN+rVV10 potentials and edges of a bulk crystal in our DFT code (6 atoms): 6 s on 16 vCPUs (AMD EPYC).", "HSE06 band edges of a bulk crystal in our DFT code (6 atoms): 11 s on 16 vCPUs (AMD EPYC).", "r²SCAN+rVV10 relaxation of a slab in our DFT code, 5 runs (96 to 208 atoms): 60 to 917 s each on 16 vCPUs (AMD EPYC).", "r²SCAN+rVV10 single point of a slab in our DFT code, 2 runs (208 atoms): 262 to 477 s each on 60 vCPUs (AMD EPYC, Intel Xeon).", "r²SCAN+rVV10 single point of a slab in our DFT code, 3 runs (96 to 112 atoms): 59 to 150 s each on 16 vCPUs (AMD EPYC)."]}